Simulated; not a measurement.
{"title": "Diffusion of Fe through MoP, as an interstitial", "series": ["Fe in conducting borides, oxides and phosphides, between the sites", "Guests in MoP, between the sites"], "method": "Plane-wave PAW DFT in our DFT code, in a neutral periodic cell of the ideal crystal, of fixed size, at 0 K, with no zero-point energy or spin–orbit coupling. The learned potential PET-OMat-S 1.0 proposed starting structures, and gives none of the values. r²SCAN relaxed them with quicker settings: a 2×2×2 k-mesh, a smearing of 0.2 eV, coarser grids, larger cores for a host's late metals, and plane waves that fade out around 390 eV. r²SCAN's energies are single points at those structures, on a 5×5×5 mesh (interpolated from a coarser one) with that cutoff at 510 eV and a search for lower electronic and magnetic states, and are extrapolated from a smearing of 0.1 eV to none. PBEsol, RPBE and optB86b-vdW gave single points on the coarse mesh, with spin only where r²SCAN has moments and with those structures stretched to each one's own lattice, and take r²SCAN's correction for the mesh.", "search": "The potential found 9 forms and tried 28 paths between them. r²SCAN then made 12 relaxations, screened the saddles that could matter by single points, and made 6 climbing-image elastic bands, from bent starts. No saddle's vibrations were calculated. The search lets the guest push out a host atom that stays near, but adds no other defect to the ideal crystal. This is diffusion through the perfect lattice, while in a real film grain boundaries are often much faster.", "definitions": "The migration barrier is the highest saddle of the lowest path found on which the guest can travel without end, over the defect's lowest form. The highest saddle over the guest's own element is the solution energy plus the barrier. The guest comes from body-centred cubic Fe, whose atoms' moments, in μB, are 2.6 in r²SCAN, 2.1 in PBEsol, 2.2 in RPBE and 2.1 in optB86b-vdW. A relaxation volume is by how much the defect would swell the crystal at a fixed shape (which the bulk modulus also assumes), and directions are on the conventional cell's three axes.", "known_errors": "Interstitials' barriers in compounds haven't been checked against measurements. In tests, a final mesh 1.6 times as dense moved 9 barriers by 0.01 eV on average (0.4% of their size, and 0.03 eV at most), and 21 vacancies' formation energies by 0.03 eV on average (1.4% of their size, and 0.13 eV at most). Cells of twice the size moved 14 barriers by 0.09 eV on average (3.0% of their size, and 0.39 eV at most), and 12 vacancies' formation energies by 0.07 eV on average (2.3% of their size, and 0.29 eV at most). VASP in our DFT code's place moved 7 barriers by 0.01 eV on average (0.3% of their size, and 0.02 eV at most), and 4 vacancies' formation energies by 0.01 eV on average (0.3% of their size, and 0.02 eV at most). The search can miss a lower path or form. Of 53 routes that a test searched again, twice as hard and with other potentials, 4 ended with a saddle or a resting form over 0.1 eV lower, and 2 with one that much higher, by up to 23% of the barrier. ", "host": {"name": "MoP", "structure": "WC type", "space_group": "P-6m2 (187)", "r²SCAN lattice constants, Å": [3.236, 3.236, 3.181], "r²SCAN bulk modulus, GPa": 233, "supercell": "128 sites, at least 12.73 Å from their images", "formation energy, eV per atom": {"r²SCAN": -0.71, "PBEsol": -0.76, "RPBE": -0.63, "optB86b-vdW": -0.69}, "r²SCAN mean Bader charges, e": {"Mo": 0.81, "P": -0.81}, "r²SCAN chemical potentials, in eV from the pure elements'": {"Mo-rich": {"Mo": 0.0, "P": -1.41}, "P-rich": {"Mo": -1.41, "P": 0.0}}}, "values": {"migration barrier, eV": {"r²SCAN": 1.52, "PBEsol": 1.69, "RPBE": 1.53, "optB86b-vdW": 1.59}, "solution energy, eV": {"r²SCAN": 3.58, "PBEsol": 2.97, "RPBE": 3.1, "optB86b-vdW": 3.01}, "highest saddle over the guest's own element, eV": {"r²SCAN": 5.1, "PBEsol": 4.66, "RPBE": 4.63, "optB86b-vdW": 4.6}, "directions": "That barrier is for travel along [0 0 1] or any equivalent.", "migration barrier in all three dimensions, eV": {"r²SCAN": 2.7, "PBEsol": 3.09, "RPBE": 2.82, "optB86b-vdW": 3.08}, "agreement": "r²SCAN, PBEsol, RPBE and optB86b-vdW put the migration barrier from 1.52 to 1.69 eV, a spread of 11% of r²SCAN's value."}, "rates": {"about": "Each is log₁₀ of a rate in s⁻¹, as ν exp(−E/kT) with that functional's energy. ν is 3.6 THz, the frequency in a sine-shaped well of the limiting hop's r²SCAN height, length and mass. That leaves out the entropy and the number of equivalent hops, which can add two or more decades, and an error of 0.1 eV is 0.75 decades at 400 °C.", "one interstitial's passages over the highest saddle": {"100 °C": {"r²SCAN": -8.0, "PBEsol": -10.3, "RPBE": -8.2, "optB86b-vdW": -8.9}, "400 °C": {"r²SCAN": 1.2, "PBEsol": -0.1, "RPBE": 1.1, "optB86b-vdW": 0.7}, "800 °C": {"r²SCAN": 5.4, "PBEsol": 4.6, "RPBE": 5.4, "optB86b-vdW": 5.1}}}, "the lowest form, in r²SCAN": {"form": "The guest lies off the sites, 1.87 Å from the nearest.", "guest's nearest atoms' distances, Å": {"P": [2.05, 2.05, 2.05], "Mo": [2.54, 2.54, 2.54, 2.54, 2.54, 2.55]}, "guest's Bader charge, e": -0.23, "guest's Bader volume, Å³": 9.9, "guest's moment, μB": 1.12, "relaxation volume, Å³": 12.9, "guest's moment in the other methods, μB": {"PBEsol": 0.0, "RPBE": 0.42, "optB86b-vdW": 0.0}, "atoms around the guest (x y z from it, Å)": "P -1.77 1.02 0.00; P 1.77 1.03 0.00; P 0.00 -2.05 0.00; Mo 0.00 1.97 -1.61; Mo -1.70 -0.98 -1.61; Mo 1.71 -0.98 -1.61; Mo 0.00 1.97 1.61; Mo -1.70 -0.98 1.61; Mo 1.71 -0.98 1.61"}, "the highest saddle, in r²SCAN": {"on a hop in which": "the guest moves 3.18 Å", "guest's nearest atoms' distances, Å": {"Mo": [2.2, 2.2, 2.2], "P": [2.39, 2.39, 2.39, 2.47, 2.47, 2.47]}, "guest's Bader charge, e": 0.23, "guest's Bader volume, Å³": 8.7, "guest's moment, μB": 1.53, "relaxation volume, Å³": 15.1, "guest's moment in the other methods, μB": {"PBEsol": 0.34, "RPBE": 1.0, "optB86b-vdW": 0.66}, "atoms around the guest (x y z from it, Å)": "Mo 1.91 -1.10 0.09; Mo -1.90 -1.10 0.09; Mo 0.00 2.20 0.09; P -1.63 0.94 -1.48; P 0.00 -1.88 -1.48; P 1.63 0.94 -1.48; P -1.60 0.93 1.63; P 0.00 -1.85 1.63; P 1.60 0.93 1.63"}, "path": {"about": "Energies here are r²SCAN's with the quicker settings, over form A, which is the lowest with the final ones. These hops can be repeated without end, and each round advances the guest by 3.18 Å along [0 0 1] on average.", "forms": {"A": {"energy, eV": 0.0, "form": "The guest lies off the sites, 1.87 Å from the nearest."}}, "hops": [{"from": "A", "to": "A", "in which": "the guest moves 3.18 Å", "top, eV": 1.53}]}, "run_times": ["r²SCAN relaxation of the perfect supercell, in our DFT code (128 atoms): 72 s on 16 vCPUs (AMD EPYC).", "r²SCAN single points at the full cutoff, on the fine mesh with a search for lower electronic states, and on the coarse mesh, in our DFT code (128 atoms): 752 s on 32 vCPUs (AMD EPYC).", "single points in PBEsol, RPBE, optB86b-vdW, in our DFT code (128 atoms): 241 s on 8 vCPUs (AMD EPYC).", "relaxations of a reference crystal or molecule in each functional, in our DFT code, 8 runs (1 to 8 atoms): 6 to 78 s each on 8 vCPUs (AMD EPYC).", "a search for forms and paths with the learned potential PET-OMat-S 1.0, which only proposes structures (129 atoms): 808 s on 8 vCPUs (AMD EPYC).", "a stretch of the search for the lowest path, which is many r²SCAN relaxations and elastic bands, in our DFT code (129 atoms): 669 s on one H100.", "r²SCAN single points at the full cutoff, on the fine mesh with a search for lower electronic states, and on the coarse mesh, in our DFT code, 3 runs (129 atoms): 32 to 39 s each on one H100.", "single points in PBEsol, RPBE, optB86b-vdW, in our DFT code (129 atoms): 102 s on one H100."]}